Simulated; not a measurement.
{"formula": "Ti12Sb3Te", "space_group": "Pmmm", "property": "Bader charges", "method": {"name": "r²SCAN, with Bader's analysis of the density", "program": "our DFT code", "known_error": "In our tests on over 100 crystals, our DFT code's and VASP's mean charges of an element differed by 0.01 e in the median, and by about 0.3 e at most, in perchlorates, where our DFT code's match a calculation with all the electrons."}, "notes": ["Sites are numbered by element in the order of the structure's list, and are given only where an element's atoms differ by 0.05 e or more.", "A Bader charge is not an oxidation state: in a salt it's usually smaller, and in an alloy it also counts how the atoms share the space.", "Our own script averages the atoms' charges, and gives any maximum of the density on a bond between two like atoms of a non-metal or metalloid to those atoms.", "Electrons between the atoms, as in an electride, count as an atom's unless the density has a maximum there.", "The values leave out spin–orbit coupling.", "The remaining notes are on the crystal's structure and ground state.", "r²SCAN can give a metal moments that are too large, or that the real one lacks, and can choose the wrong order."], "structure": {"cell": {"a": 5.223, "b": 5.218, "c": 10.43}, "sites": [["Ti", "2m", 0, 0.25, 0], ["Ti", "2n", 0, 0.2473, 0.5], ["Ti", "2s", 0.5, 0, 0.1251], ["Ti", "2s", 0.5, 0, 0.3739], ["Ti", "4x", 0.2492, 0.5, 0.2512], ["Sb", "1f", 0.5, 0.5, 0], ["Sb", "2q", 0, 0, 0.2507], ["Te", "1h", 0.5, 0.5, 0.5]], "relaxed_in": "r²SCAN", "starting_structure": "a guess, made by putting other elements into another crystal's structure, and relaxing or resizing it with learned potentials"}, "values": {"mean_charges_e": {"Ti": 0.59, "Sb": -1.8, "Te": -1.66}, "charges_of_unlike_sites_e": {"Ti1": 0.6, "Ti2": 0.58, "Ti3": 0.62, "Ti4": 0.55, "Ti5": 0.59}, "mean_basin_volumes_Å3": {"Ti": 14.1, "Sb": 28.7, "Te": 28.4}}, "ground_state": {"method": "r²SCAN", "program": "our DFT code", "energy_above_hull_meV_per_atom": 18, "magnetic_order": "ferromagnetic"}, "run_times": {"this_property": ["Our DFT code, r²SCAN single point with Bader charges (16 atoms, 384 k-points, spin-polarised): 63 s on 16 vCPUs (AMD EPYC)."]}}